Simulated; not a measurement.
{"series": "Selective deposition: HfCl₄ [hafnium tetrachloride] on a layer of benzotriazole on each surface", "what_changes": "the surface", "about": "These values are gathered from the members' own records, and the series may have further members that aren't given here. A pair of members is compared in the methods that have both. The methods disagree on it if two put it in opposite orders, each by more than any stated margin, and it's otherwise too close to tell if one is within that margin. Signs are counted likewise. A percentage is null where the mean size is within the margin. Agreement between methods doesn't show that they're right.", "quantities": [{"quantity": "the whole precursor's adsorption energy on the full layer, in eV", "methods_and_checks": ["Plane-wave PAW DFT on slabs in the DFT code. Learned potentials proposed the structures, r²SCAN+rVV10 converged them, and any other method is a single point on those. Energies have no zero-point terms. Each member has the fastest of its searched reactions, by transition-state theory at 250 °C and 10 Pa, so the sort can change along the series. A product can fall back until its by-product leaves, or until a further step uses it up, which is assumed to take a second. An H atom that splits off an arriving molecule on a metal is assumed not to return. The layer is one packing in a small periodic cell, on an ideal slab, and a missing molecule repeats in every cell. A real layer has a range of gaps, and boundaries and dirt, and can spread aside to make room. A co-reactant can also change it, as by hydrolysing a silane's remaining ligands. So these numbers don't say whether a real film grows. No barrier in a layer has been checked against a measurement. Forty cases on layers were searched again, from another seed and with twice the effort. In r²SCAN+rVV10, 76 bound states moved by 0.06 eV on average (5% of the binding), and three were lower by 0.2 to 0.9 eV. 126 reactions' tops moved by 0.15 eV (13% of their mean distance from the gas's level): 12 were lower by 0.2 to 1.3 eV, and 14 higher by 0.2 to 1.0. So the fastest rate at 250 °C moved over a hundredfold on 17 of 75 faces. Both searches share their potentials and their rules for sites, and can miss the same path. These are calculated steps on ideal slabs, and no forecast of whether or where a film grows, even where the methods agree. A rule that we built on such steps called 22 of 50 published cases of selective deposition rightly (44%), where always saying “no selectivity” gets 25."], "members": [{"member": "amorphous HfO₂ with 6.7 OH per nm²", "r²SCAN+rVV10": -0.74, "rev-vdW-DF2": -0.46, "optB88-vdW": -0.74, "HSE06-D3(BJ)": -0.8, "ωB97M-V": -0.92}, {"member": "amorphous SiO₂ with 4.1 OH per nm²", "r²SCAN+rVV10": -1.13, "rev-vdW-DF2": -0.91, "optB88-vdW": -1.17, "HSE06-D3(BJ)": -1.18, "ωB97M-V": -1.22}, {"member": "amorphous Si₃N₄ with 4.3 NH₂ and 4.3 NH per nm²", "r²SCAN+rVV10": -0.66, "rev-vdW-DF2": -0.51, "optB88-vdW": -0.76, "HSE06-D3(BJ)": -0.77, "ωB97M-V": -0.77}, {"member": "bare Cu(111)", "r²SCAN+rVV10": -0.34, "rev-vdW-DF2": -0.28, "optB88-vdW": -0.44}, {"member": "bare Ru(0001)", "r²SCAN+rVV10": -2.61, "rev-vdW-DF2": -2.22, "optB88-vdW": -2.3}, {"member": "bare W(110)", "r²SCAN+rVV10": -1.43, "rev-vdW-DF2": -1.16, "optB88-vdW": -1.38}], "agreement": {"margin": 0.1, "all methods": {"on_each_member's_sign": {"agree": 6, "disagree": 0}, "on_each_pair's_order": {"agree": 14, "disagree": 0, "too_close_to_tell": 1}}, "rev-vdW-DF2 against r²SCAN+rVV10": {"on_each_member's_sign": {"agree": 6, "disagree": 0}, "on_each_pair's_order": {"agree": 14, "disagree": 0, "too_close_to_tell": 1}, "mean_difference": 0.228, "mean_absolute_difference_as_percent_of_the_mean_size": 19.8, "mean_absolute_difference_in_changes_between_members_as_percent_of_their_mean_size": 14.9}, "optB88-vdW against r²SCAN+rVV10": {"on_each_member's_sign": {"agree": 6, "disagree": 0}, "on_each_pair's_order": {"agree": 14, "disagree": 0, "too_close_to_tell": 1}, "mean_difference": 0.02, "mean_absolute_difference_as_percent_of_the_mean_size": 8.7, "mean_absolute_difference_in_changes_between_members_as_percent_of_their_mean_size": 18.1}, "HSE06-D3(BJ) against r²SCAN+rVV10": {"on_each_member's_sign": {"agree": 3, "disagree": 0}, "on_each_pair's_order": {"agree": 2, "disagree": 0, "too_close_to_tell": 1}, "mean_difference": -0.0733, "mean_absolute_difference_as_percent_of_the_mean_size": 8.7, "mean_absolute_difference_in_changes_between_members_as_percent_of_their_mean_size": 12.8}, "ωB97M-V against r²SCAN+rVV10": {"on_each_member's_sign": {"agree": 3, "disagree": 0}, "on_each_pair's_order": {"agree": 2, "disagree": 0, "too_close_to_tell": 1}, "mean_difference": -0.127, "mean_absolute_difference_as_percent_of_the_mean_size": 15.0, "mean_absolute_difference_in_changes_between_members_as_percent_of_their_mean_size": 19.1}}}, {"quantity": "the energy of the fastest reaction's top on the full layer, from the reactants, in eV", "methods_and_checks": ["Plane-wave PAW DFT on slabs in the DFT code. Learned potentials proposed the structures, r²SCAN+rVV10 converged them, and any other method is a single point on those. Energies have no zero-point terms. Each member has the fastest of its searched reactions, by transition-state theory at 250 °C and 10 Pa, so the sort can change along the series. A product can fall back until its by-product leaves, or until a further step uses it up, which is assumed to take a second. An H atom that splits off an arriving molecule on a metal is assumed not to return. The layer is one packing in a small periodic cell, on an ideal slab, and a missing molecule repeats in every cell. A real layer has a range of gaps, and boundaries and dirt, and can spread aside to make room. A co-reactant can also change it, as by hydrolysing a silane's remaining ligands. So these numbers don't say whether a real film grows. No barrier in a layer has been checked against a measurement. Forty cases on layers were searched again, from another seed and with twice the effort. In r²SCAN+rVV10, 76 bound states moved by 0.06 eV on average (5% of the binding), and three were lower by 0.2 to 0.9 eV. 126 reactions' tops moved by 0.15 eV (13% of their mean distance from the gas's level): 12 were lower by 0.2 to 1.3 eV, and 14 higher by 0.2 to 1.0. So the fastest rate at 250 °C moved over a hundredfold on 17 of 75 faces. Both searches share their potentials and their rules for sites, and can miss the same path. These are calculated steps on ideal slabs, and no forecast of whether or where a film grows, even where the methods agree. A rule that we built on such steps called 22 of 50 published cases of selective deposition rightly (44%), where always saying “no selectivity” gets 25."], "members": [{"member": "amorphous HfO₂ with 6.7 OH per nm²", "note": "[C₆H₄N₃]* + HfCl₄ → Cl* + [C₆H₄N₃]HfCl₃*, where the inhibitor's group is in square brackets. Its product has no bond to the surface, and may desorb. Somewhere on its path other bonds changed too, or an inhibitor was pushed up.", "r²SCAN+rVV10": -0.04, "rev-vdW-DF2": 0.17, "optB88-vdW": -0.12, "HSE06-D3(BJ)": -0.06, "ωB97M-V": -0.24}, {"member": "amorphous SiO₂ with 4.1 OH per nm²", "note": "O–H* + HfCl₄ → O–HfCl₃* + HCl.", "r²SCAN+rVV10": -0.28, "rev-vdW-DF2": -0.1, "optB88-vdW": -0.33, "HSE06-D3(BJ)": -0.33, "ωB97M-V": -0.27}, {"member": "amorphous Si₃N₄ with 4.3 NH₂ and 4.3 NH per nm²", "note": "[C₆H₄N₃]* + HfCl₄ → Cl* + [C₆H₄N₃]HfCl₃, where the inhibitor's group is in square brackets. ", "r²SCAN+rVV10": 1.25, "rev-vdW-DF2": 1.38, "optB88-vdW": 1.14, "HSE06-D3(BJ)": 1.09, "ωB97M-V": 1.02}, {"member": "bare Cu(111)", "note": "HfCl₄ → HfCl₃* + Cl*. Its top is a constrained structure, and no saddle.", "r²SCAN+rVV10": 1.81, "rev-vdW-DF2": 2.3, "optB88-vdW": 2.18}, {"member": "bare Ru(0001)", "note": "HfCl₄ → HfCl₃* + Cl*.", "r²SCAN+rVV10": -2.33, "rev-vdW-DF2": -2.01, "optB88-vdW": -2.12}, {"member": "bare W(110)", "note": "HfCl₄ → HfCl₃* + Cl*.", "r²SCAN+rVV10": -1.17, "rev-vdW-DF2": -0.89, "optB88-vdW": -1.07}], "agreement": {"margin": 0.1, "all methods": {"on_each_member's_sign": {"agree": 4, "disagree": 1, "too_close_to_tell": 1}, "on_each_pair's_order": {"agree": 14, "disagree": 0, "too_close_to_tell": 1}}, "rev-vdW-DF2 against r²SCAN+rVV10": {"on_each_member's_sign": {"agree": 4, "disagree": 0, "too_close_to_tell": 2}, "on_each_pair's_order": {"agree": 15, "disagree": 0}, "mean_difference": 0.268, "mean_absolute_difference_as_percent_of_the_mean_size": 23.4, "mean_absolute_difference_in_changes_between_members_as_percent_of_their_mean_size": 8.1}, "optB88-vdW against r²SCAN+rVV10": {"on_each_member's_sign": {"agree": 5, "disagree": 0, "too_close_to_tell": 1}, "on_each_pair's_order": {"agree": 15, "disagree": 0}, "mean_difference": 0.0733, "mean_absolute_difference_as_percent_of_the_mean_size": 13.4, "mean_absolute_difference_in_changes_between_members_as_percent_of_their_mean_size": 12.1}, "HSE06-D3(BJ) against r²SCAN+rVV10": {"on_each_member's_sign": {"agree": 2, "disagree": 0, "too_close_to_tell": 1}, "on_each_pair's_order": {"agree": 3, "disagree": 0}, "mean_difference": -0.0767, "mean_absolute_difference_as_percent_of_the_mean_size": 14.6, "mean_absolute_difference_in_changes_between_members_as_percent_of_their_mean_size": 9.2}, "ωB97M-V against r²SCAN+rVV10": {"on_each_member's_sign": {"agree": 2, "disagree": 0, "too_close_to_tell": 1}, "on_each_pair's_order": {"agree": 2, "disagree": 0, "too_close_to_tell": 1}, "mean_difference": -0.14, "mean_absolute_difference_as_percent_of_the_mean_size": 28.0, "mean_absolute_difference_in_changes_between_members_as_percent_of_their_mean_size": 15.7}}}, {"quantity": "the whole precursor's adsorption energy on the layer with one molecule missing, in eV", "methods_and_checks": ["Plane-wave PAW DFT on slabs in the DFT code. Learned potentials proposed the structures, r²SCAN+rVV10 converged them, and any other method is a single point on those. Energies have no zero-point terms. Each member has the fastest of its searched reactions, by transition-state theory at 250 °C and 10 Pa, so the sort can change along the series. A product can fall back until its by-product leaves, or until a further step uses it up, which is assumed to take a second. An H atom that splits off an arriving molecule on a metal is assumed not to return. The layer is one packing in a small periodic cell, on an ideal slab, and a missing molecule repeats in every cell. A real layer has a range of gaps, and boundaries and dirt, and can spread aside to make room. A co-reactant can also change it, as by hydrolysing a silane's remaining ligands. So these numbers don't say whether a real film grows. No barrier in a layer has been checked against a measurement. Forty cases on layers were searched again, from another seed and with twice the effort. In r²SCAN+rVV10, 76 bound states moved by 0.06 eV on average (5% of the binding), and three were lower by 0.2 to 0.9 eV. 126 reactions' tops moved by 0.15 eV (13% of their mean distance from the gas's level): 12 were lower by 0.2 to 1.3 eV, and 14 higher by 0.2 to 1.0. So the fastest rate at 250 °C moved over a hundredfold on 17 of 75 faces. Both searches share their potentials and their rules for sites, and can miss the same path. These are calculated steps on ideal slabs, and no forecast of whether or where a film grows, even where the methods agree. A rule that we built on such steps called 22 of 50 published cases of selective deposition rightly (44%), where always saying “no selectivity” gets 25."], "members": [{"member": "amorphous HfO₂ with 6.7 OH per nm²", "note": "It binds more strongly beyond a barrier to its entry.", "r²SCAN+rVV10": -1.13, "rev-vdW-DF2": -0.88, "optB88-vdW": -1.17, "HSE06-D3(BJ)": -1.13, "ωB97M-V": -1.3}, {"member": "amorphous SiO₂ with 4.1 OH per nm²", "r²SCAN+rVV10": -1.45, "rev-vdW-DF2": -1.15, "optB88-vdW": -1.38, "HSE06-D3(BJ)": -1.42, "ωB97M-V": -1.56}, {"member": "amorphous Si₃N₄ with 4.3 NH₂ and 4.3 NH per nm²", "r²SCAN+rVV10": -1.3, "rev-vdW-DF2": -1.07, "optB88-vdW": -1.39, "HSE06-D3(BJ)": -1.55, "ωB97M-V": -1.58}, {"member": "bare Cu(111)", "r²SCAN+rVV10": -1.59, "rev-vdW-DF2": -1.07, "optB88-vdW": -1.32}, {"member": "bare Ru(0001)", "r²SCAN+rVV10": -3.1, "rev-vdW-DF2": -2.63, "optB88-vdW": -2.67}, {"member": "bare W(110)", "r²SCAN+rVV10": -3.23, "rev-vdW-DF2": -2.88, "optB88-vdW": -2.9}], "agreement": {"margin": 0.1, "all methods": {"on_each_member's_sign": {"agree": 6, "disagree": 0}, "on_each_pair's_order": {"agree": 12, "disagree": 1, "too_close_to_tell": 2}}, "rev-vdW-DF2 against r²SCAN+rVV10": {"on_each_member's_sign": {"agree": 6, "disagree": 0}, "on_each_pair's_order": {"agree": 12, "disagree": 0, "too_close_to_tell": 3}, "mean_difference": 0.353, "mean_absolute_difference_as_percent_of_the_mean_size": 18.0, "mean_absolute_difference_in_changes_between_members_as_percent_of_their_mean_size": 13.5}, "optB88-vdW against r²SCAN+rVV10": {"on_each_member's_sign": {"agree": 6, "disagree": 0}, "on_each_pair's_order": {"agree": 12, "disagree": 0, "too_close_to_tell": 3}, "mean_difference": 0.162, "mean_absolute_difference_as_percent_of_the_mean_size": 10.4, "mean_absolute_difference_in_changes_between_members_as_percent_of_their_mean_size": 24.4}, "HSE06-D3(BJ) against r²SCAN+rVV10": {"on_each_member's_sign": {"agree": 3, "disagree": 0}, "on_each_pair's_order": {"agree": 2, "disagree": 1}, "mean_difference": -0.0733, "mean_absolute_difference_as_percent_of_the_mean_size": 7.2, "mean_absolute_difference_in_changes_between_members_as_percent_of_their_mean_size": 87.5}, "ωB97M-V against r²SCAN+rVV10": {"on_each_member's_sign": {"agree": 3, "disagree": 0}, "on_each_pair's_order": {"agree": 2, "disagree": 0, "too_close_to_tell": 1}, "mean_difference": -0.187, "mean_absolute_difference_as_percent_of_the_mean_size": 14.4, "mean_absolute_difference_in_changes_between_members_as_percent_of_their_mean_size": 53.1}}}, {"quantity": "the energy of the fastest reaction's top on the layer with one molecule missing, from the reactants, in eV", "methods_and_checks": ["Plane-wave PAW DFT on slabs in the DFT code. Learned potentials proposed the structures, r²SCAN+rVV10 converged them, and any other method is a single point on those. Energies have no zero-point terms. Each member has the fastest of its searched reactions, by transition-state theory at 250 °C and 10 Pa, so the sort can change along the series. A product can fall back until its by-product leaves, or until a further step uses it up, which is assumed to take a second. An H atom that splits off an arriving molecule on a metal is assumed not to return. The layer is one packing in a small periodic cell, on an ideal slab, and a missing molecule repeats in every cell. A real layer has a range of gaps, and boundaries and dirt, and can spread aside to make room. A co-reactant can also change it, as by hydrolysing a silane's remaining ligands. So these numbers don't say whether a real film grows. No barrier in a layer has been checked against a measurement. Forty cases on layers were searched again, from another seed and with twice the effort. In r²SCAN+rVV10, 76 bound states moved by 0.06 eV on average (5% of the binding), and three were lower by 0.2 to 0.9 eV. 126 reactions' tops moved by 0.15 eV (13% of their mean distance from the gas's level): 12 were lower by 0.2 to 1.3 eV, and 14 higher by 0.2 to 1.0. So the fastest rate at 250 °C moved over a hundredfold on 17 of 75 faces. Both searches share their potentials and their rules for sites, and can miss the same path. These are calculated steps on ideal slabs, and no forecast of whether or where a film grows, even where the methods agree. A rule that we built on such steps called 22 of 50 published cases of selective deposition rightly (44%), where always saying “no selectivity” gets 25."], "members": [{"member": "amorphous HfO₂ with 6.7 OH per nm²", "note": "O–H* + HfCl₄ → O–HfCl₃* + HCl. Somewhere on its path other bonds changed too, or an inhibitor was pushed up.", "r²SCAN+rVV10": -0.08, "rev-vdW-DF2": 0.24, "optB88-vdW": -0.09, "HSE06-D3(BJ)": -0.19, "ωB97M-V": -0.34}, {"member": "amorphous SiO₂ with 4.1 OH per nm²", "note": "O–H* + HfCl₄ → O–HfCl₃* + HCl.", "r²SCAN+rVV10": -0.24, "rev-vdW-DF2": -0.02, "optB88-vdW": -0.19, "HSE06-D3(BJ)": -0.16, "ωB97M-V": -0.28}, {"member": "amorphous Si₃N₄ with 4.3 NH₂ and 4.3 NH per nm²", "note": "[C₆H₄N₃]* + HfCl₄ → Cl* + [C₆H₄N₃]HfCl₃, where the inhibitor's group is in square brackets.", "r²SCAN+rVV10": -0.55, "rev-vdW-DF2": -0.36, "optB88-vdW": -0.64, "HSE06-D3(BJ)": -0.81, "ωB97M-V": -0.85}, {"member": "bare Cu(111)", "note": "HfCl₄ → HfCl₃* + Cl*. Somewhere on its path inhibitors have moved across the face, with no barrier calculated for that.", "r²SCAN+rVV10": -0.43, "rev-vdW-DF2": 0.15, "optB88-vdW": 0.07}, {"member": "bare Ru(0001)", "note": "HfCl₄ → HfCl₃* + Cl*.", "r²SCAN+rVV10": -3.03, "rev-vdW-DF2": -2.57, "optB88-vdW": -2.59}, {"member": "bare W(110)", "note": "HfCl₄ → HfCl₃* + Cl*.", "r²SCAN+rVV10": -2.78, "rev-vdW-DF2": -2.45, "optB88-vdW": -2.45}], "agreement": {"margin": 0.1, "all methods": {"on_each_member's_sign": {"agree": 3, "disagree": 2, "too_close_to_tell": 1}, "on_each_pair's_order": {"agree": 12, "disagree": 2, "too_close_to_tell": 1}}, "rev-vdW-DF2 against r²SCAN+rVV10": {"on_each_member's_sign": {"agree": 3, "disagree": 1, "too_close_to_tell": 2}, "on_each_pair's_order": {"agree": 13, "disagree": 1, "too_close_to_tell": 1}, "mean_difference": 0.35, "mean_absolute_difference_as_percent_of_the_mean_size": 29.5, "mean_absolute_difference_in_changes_between_members_as_percent_of_their_mean_size": 11.9}, "optB88-vdW against r²SCAN+rVV10": {"on_each_member's_sign": {"agree": 4, "disagree": 0, "too_close_to_tell": 2}, "on_each_pair's_order": {"agree": 12, "disagree": 2, "too_close_to_tell": 1}, "mean_difference": 0.203, "mean_absolute_difference_as_percent_of_the_mean_size": 20.0, "mean_absolute_difference_in_changes_between_members_as_percent_of_their_mean_size": 20.4}, "HSE06-D3(BJ) against r²SCAN+rVV10": {"on_each_member's_sign": {"agree": 2, "disagree": 0, "too_close_to_tell": 1}, "on_each_pair's_order": {"agree": 2, "disagree": 0, "too_close_to_tell": 1}, "mean_difference": -0.0967, "mean_absolute_difference_as_percent_of_the_mean_size": 51.7, "mean_absolute_difference_in_changes_between_members_as_percent_of_their_mean_size": 72.3}, "ωB97M-V against r²SCAN+rVV10": {"on_each_member's_sign": {"agree": 2, "disagree": 0, "too_close_to_tell": 1}, "on_each_pair's_order": {"agree": 2, "disagree": 0, "too_close_to_tell": 1}, "mean_difference": -0.2, "mean_absolute_difference_as_percent_of_the_mean_size": 69.0, "mean_absolute_difference_in_changes_between_members_as_percent_of_their_mean_size": 55.3}}}]}